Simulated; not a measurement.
{"subject": "Diffusion of Zn along the Σ11 (113)[1-10] symmetric tilt boundary of Ir (fcc)", "series": ["Solutes and the host's own atoms diffusing along the Σ11 (113)[1-10] symmetric tilt boundary of Ir (fcc), in which the moving element changes", "Diffusion of Zn along grain boundaries of Ir (fcc), in which the boundary changes", "Diffusion of Zn along the Σ11 (113)[1-10] symmetric tilt boundary of metals, in which the host changes"], "method": "Plane-wave PAW r²SCAN, at a cutoff of 570 eV, with no spin–orbit coupling, zero-point energy, tunnelling or entropy. The periodic cell has 154 sites and one defect, 9.0 Å from its images. Its size is fixed, as are the atoms at its second boundary, 12.9 Å away. The perfect crystal's cell has 108 sites, and meshes that are about as dense. A learned potential proposed the defect's forms and the hops between them, some of several atoms at once, within about 4.5 Å of the boundary. An optimiser of ours then relaxed on r²SCAN's forces the forms that might be lowest, and the forms and saddles of the lowest routes, aiming at 0.03 eV/Å, on 4 k-points and with a Gaussian smearing of 0.25 eV. Those runs had no spin. It passed by those of the host's hops that the potential, corrected by the case's DFT results, put about 0.3 eV or more under their route's top. Hops in which atoms pass from site to site in a ring round the cell were left out. Each relaxed hop was traced from end to end, in steps that move no atom by more than about 1 Å, so a short one may have no points but its ends and its top. No frequencies were calculated. Each energy is a single point on 28 k-points, with a search for lower electronic states, extrapolated from a smearing of 0.15 eV. There the program solves a few k-points and interpolates to the rest, and the search's trials take a coarser mesh. The other methods are such single points on r²SCAN's deciding structures, on 28 k-points, scaled to their own volume of Ir: PBEsol (330 eV, lengths × 0.9959) and RPBE (330 eV, lengths × 1.011). Lengths, charges and moments are r²SCAN's. A route is a chain of hops that carries Zn on without end, at least partly along the named direction, and its migration barrier is its highest point over that defect's lowest form. A guest and its vacancy or extra atom travel together, within about half the cell's width, so routes on which they part are left out. Each activation energy counts from the lowest state in its own cell, so where the boundary binds the mover it can have a higher one than the crystal and still carry more. An activation energy adds the cost of forming that defect from the lowest state of Zn in the same cell, with the host's atoms taken from or given to the perfect crystal.", "known_errors": "In random cases without a gap, a second search, twice as hard and on another potential, changed the easiest direction's value by 0.03 eV on average (2% of the mean value), and by over 0.1 eV in 4 of 32, and the other direction's by 0.02 eV on average (1% of the mean value), and by over 0.1 eV in 3 of 32. In tests, mostly of metals' grain boundaries, a new search in a cell of about twice the area changed the easiest direction's value by 0.15 eV on average (8% of the mean value), and by over 0.1 eV in 7 of 12, and the other direction's by 0.13 eV on average (6% of the mean value), and by over 0.1 eV in 3 of 11. One ordered boundary or interface at 0 K isn't a real one, which is more disordered and has many routes.", "lab_check": "This sort missed its lab check, of activation energies in metals. Differences between guests in one metal were off by 0.41 eV, or 148% of their measured size. Differences between metals' self-diffusion were off by 0.50 eV, or 54% of their measured size. Most guests' measurements are of the triple product, which includes segregation, and were compared with the route's top over the guest in the perfect crystal. The median of three of our higher-energy boundaries stood for a polycrystal. Each was taken in its easiest direction, though a real polycrystal needs the harder ones too.", "clean_boundary": {"method": "r²SCAN", "crystal": "fcc", "sigma": 11, "disorientation_deg": 50.48, "energy_J_m2": 0.605, "excess_volume_A": 0.13, "work_of_separation_J_m2": 5.66, "roomiest_hole_radius_A": 2.08, "roomiest_hole_radius_in_the_bulk_A": 1.92, "repeat_in_coincidence_cells": 1, "found_by": "A search of 2,755 trials on interatomic potentials, ranked by the learned PET-MAD, varied the grains' slide, the boundary's number of atoms and its repeat, at the crystal's composition. r²SCAN relaxed the lowest candidates, and this is the lowest of those that ended soundly, or the simplest that ties with it."}, "in_the_perfect_crystal": [{"defect": "Zn on a site", "searched": {"PET-MAD": {"starts": 5, "forms": 1}, "r²SCAN": {"forms": 1}}, "forms": [{"form": "A", "Zn": {"neighbours_A": {"Ir": [2.72, 2.72, 2.72, 2.72, 2.72, 2.72, 2.72, 2.72, 2.72, 2.72, 2.72, 2.72]}, "next_atom_beyond_those_A": 3.83, "Voronoi_volume_A3": 14.3, "from_the_nearest_Ir_site_A": 0.0, "Bader_charge_e": 0.7}, "over_the_lowest_form_eV": {"r²SCAN": 0.0}}], "lowest_form_over_the_lowest_state_of_Zn_here_eV": {"r²SCAN": 0.0, "PBEsol": 0.0, "RPBE": 0.0}}, {"defect": "Zn in place of Ir, with one Ir vacancy", "searched": {"PET-MAD": {"starts": 20, "forms": 5, "paths": 12}, "r²SCAN": {"forms": 4, "paths": 2, "further_tops_looked_at": 1}}, "forms": [{"form": "A", "Zn": {"neighbours_A": {"Ir": [2.71, 2.71, 2.71, 2.71, 2.72, 2.72, 2.73, 2.74, 2.74, 2.74, 2.75, 2.78]}, "next_atom_beyond_those_A": 3.8, "Voronoi_volume_A3": 14.4, "from_the_nearest_Ir_site_A": 0.03, "Bader_charge_e": 0.71}, "emptiest_Ir_site_before_it_was_emptied": {"neighbours_A": {"Ir": [2.72, 2.72, 2.72, 2.72, 2.72, 2.72, 2.72, 2.72, 2.72, 2.72, 2.72, 2.72]}, "next_atom_beyond_those_A": 3.84, "Voronoi_volume_A3": 14.2}, "nearest_atom_to_that_site_now_A": 2.65, "Zn_to_that_A": 5.4, "over_the_lowest_form_eV": {"r²SCAN": 0.0}}, {"form": "B", "Zn": {"neighbours_A": {"Ir": [2.66, 2.66, 2.66, 2.66, 2.71, 2.71, 2.79, 2.79, 2.79, 2.79, 2.85]}, "next_atom_beyond_those_A": 3.7, "Voronoi_volume_A3": 15.7, "from_the_nearest_Ir_site_A": 0.14, "Bader_charge_e": 0.67}, "emptiest_Ir_site_before_it_was_emptied": {"neighbours_A": {"Ir": [2.72, 2.72, 2.72, 2.72, 2.72, 2.72, 2.72, 2.72, 2.72, 2.72, 2.72, 2.72]}, "next_atom_beyond_those_A": 3.84, "Voronoi_volume_A3": 14.2}, "nearest_atom_to_that_site_now_A": 2.58, "Zn_to_that_A": 2.58, "over_the_lowest_form_eV": {"r²SCAN": 0.04}}, {"form": "C", "Zn": {"neighbours_A": {"Ir": [2.71, 2.71, 2.72, 2.72, 2.72, 2.72, 2.73, 2.73, 2.73, 2.73, 2.74, 2.74]}, "next_atom_beyond_those_A": 3.83, "Voronoi_volume_A3": 14.3, "from_the_nearest_Ir_site_A": 0.01, "Bader_charge_e": 0.69}, "emptiest_Ir_site_before_it_was_emptied": {"neighbours_A": {"Ir": [2.72, 2.72, 2.72, 2.72, 2.72, 2.72, 2.72, 2.72, 2.72, 2.72, 2.72, 2.72]}, "next_atom_beyond_those_A": 3.84, "Voronoi_volume_A3": 14.2}, "nearest_atom_to_that_site_now_A": 2.67, "Zn_to_that_A": 4.71, "over_the_lowest_form_eV": {"r²SCAN": 0.06}}], "lowest_form_over_the_lowest_state_of_Zn_here_eV": {"r²SCAN": 1.63, "PBEsol": 1.88, "RPBE": 1.54}, "main_hops": [{"hop": 1, "between_forms": ["B", "B"], "atoms_that_move_A": [["Zn", 2.44]], "Zn_at_the_top": {"neighbours_A": {"Ir": [2.44, 2.44, 2.44, 2.44]}, "next_atom_beyond_those_A": 2.99, "Voronoi_volume_A3": 17.7, "Bader_charge_e": 0.65}, "top_over_its_two_ends_eV": {"r²SCAN": [0.55, 0.55]}, "top_over_the_lowest_form_eV": {"r²SCAN": 0.59}}, {"hop": 2, "between_forms": ["B", "B"], "atoms_that_move_A": [["Ir", 2.71]], "Ir_at_the_top": {"neighbours_A": {"Ir": [2.46, 2.5, 2.52, 2.84, 2.84, 3.0, 3.01], "Zn": [2.46]}, "next_atom_beyond_those_A": 3.54, "Voronoi_volume_A3": 17.8, "Bader_charge_e": -0.02}, "top_over_its_two_ends_eV": {"r²SCAN": [2.43, 2.43]}, "top_over_the_lowest_form_eV": {"r²SCAN": 2.48}}], "lowest_route_in_any_direction": {"hops_in_a_repeat": 4, "repeat_A": 2.72, "highest_hop": 2, "migration_barrier_eV": {"r²SCAN": 2.48, "PBEsol": 2.56, "RPBE": 2.33}}}, {"defect": "Zn as an interstitial, or on a site beside an interstitial Ir atom", "not_calculated": "The learned potential put this defect's forms, and any routes that it found, over 1 eV above another's."}], "at_the_boundary": [{"defect": "Zn on a site", "searched": {"PET-MAD": {"starts": 20, "forms": 4}, "r²SCAN": {"forms": 3}}, "forms": [{"form": "A", "Zn": {"height_A": 1.27, "neighbours_A": {"Ir": [2.55, 2.68, 2.68, 2.7, 2.7, 2.71, 2.73, 2.73, 2.76, 2.77, 2.79]}, "next_atom_beyond_those_A": 3.72, "Voronoi_volume_A3": 14.7, "from_the_nearest_Ir_site_A": 0.03, "Bader_charge_e": 0.67}, "over_the_lowest_form_eV": {"r²SCAN": 0.0}}, {"form": "B", "Zn": {"height_A": 0.0, "neighbours_A": {"Ir": [2.73, 2.73, 2.74, 2.74, 2.74, 2.75, 2.75, 2.75, 2.81, 2.82, 2.82, 2.82]}, "next_atom_beyond_those_A": 3.84, "Voronoi_volume_A3": 15.2, "from_the_nearest_Ir_site_A": 0.07, "Bader_charge_e": 0.69}, "over_the_lowest_form_eV": {"r²SCAN": 0.1}}], "lowest_form_over_the_lowest_state_of_Zn_here_eV": {"r²SCAN": 0.0, "PBEsol": 0.0, "RPBE": 0.0}}, {"defect": "Zn in place of Ir, with one Ir vacancy", "searched": {"PET-MAD": {"starts": 103, "forms": 82, "paths": 310}, "r²SCAN": {"forms": 12, "paths": 9, "further_tops_looked_at": 5}}, "forms": [{"form": "A", "Zn": {"height_A": 0.89, "neighbours_A": {"Ir": [2.64, 2.65, 2.65, 2.73, 2.73, 2.79, 2.79, 2.89, 3.0, 3.01]}, "next_atom_beyond_those_A": 3.46, "Voronoi_volume_A3": 17.7, "from_the_nearest_Ir_site_A": 0.41, "Bader_charge_e": 0.71}, "emptiest_Ir_site_before_it_was_emptied": {"height_A": 1.29, "neighbours_A": {"Ir": [2.58, 2.67, 2.67, 2.67, 2.67, 2.68, 2.72, 2.72, 2.76, 2.76, 2.8]}, "next_atom_beyond_those_A": 3.75, "Voronoi_volume_A3": 14.6}, "nearest_atom_to_that_site_now_A": 2.18, "Zn_to_that_A": 2.18, "over_the_lowest_form_eV": {"r²SCAN": 0.0}}, {"form": "B", "Zn": {"height_A": 1.28, "neighbours_A": {"Ir": [2.53, 2.61, 2.62, 2.68, 2.72, 2.75, 2.76, 2.77, 2.85, 2.89]}, "next_atom_beyond_those_A": 3.55, "Voronoi_volume_A3": 16.2, "from_the_nearest_Ir_site_A": 0.16, "Bader_charge_e": 0.66}, "emptiest_Ir_site_before_it_was_emptied": {"height_A": 1.29, "neighbours_A": {"Ir": [2.58, 2.67, 2.67, 2.67, 2.67, 2.68, 2.72, 2.72, 2.76, 2.76, 2.8]}, "next_atom_beyond_those_A": 3.75, "Voronoi_volume_A3": 14.6}, "nearest_atom_to_that_site_now_A": 2.49, "Zn_to_that_A": 2.56, "over_the_lowest_form_eV": {"r²SCAN": 0.08}}, {"form": "C", "Zn": {"height_A": 1.26, "neighbours_A": {"Ir": [2.54, 2.68, 2.68, 2.69, 2.71, 2.71, 2.72, 2.75, 2.75, 2.76, 2.78]}, "next_atom_beyond_those_A": 3.72, "Voronoi_volume_A3": 14.6, "from_the_nearest_Ir_site_A": 0.04, "Bader_charge_e": 0.66}, "emptiest_Ir_site_before_it_was_emptied": {"height_A": 1.29, "neighbours_A": {"Ir": [2.58, 2.67, 2.67, 2.67, 2.67, 2.68, 2.72, 2.72, 2.76, 2.76, 2.8]}, "next_atom_beyond_those_A": 3.75, "Voronoi_volume_A3": 14.6}, "nearest_atom_to_that_site_now_A": 2.5, "Zn_to_that_A": 3.72, "over_the_lowest_form_eV": {"r²SCAN": 0.28}}, {"form": "D", "Zn": {"height_A": 0.0, "neighbours_A": {"Ir": [2.73, 2.73, 2.73, 2.74, 2.74, 2.74, 2.76, 2.76, 2.81, 2.81, 2.82, 2.84]}, "next_atom_beyond_those_A": 3.83, "Voronoi_volume_A3": 15.2, "from_the_nearest_Ir_site_A": 0.08, "Bader_charge_e": 0.68}, "emptiest_Ir_site_before_it_was_emptied": {"height_A": 1.29, "neighbours_A": {"Ir": [2.58, 2.67, 2.67, 2.67, 2.67, 2.68, 2.72, 2.72, 2.76, 2.76, 2.8]}, "next_atom_beyond_those_A": 3.75, "Voronoi_volume_A3": 14.6}, "nearest_atom_to_that_site_now_A": 2.5, "Zn_to_that_A": 4.77, "over_the_lowest_form_eV": {"r²SCAN": 0.32}}, {"form": "E", "Zn": {"height_A": 0.05, "neighbours_A": {"Ir": [2.68, 2.69, 2.71, 2.73, 2.74, 2.78, 2.78, 2.79, 2.79, 2.8, 2.84]}, "next_atom_beyond_those_A": 3.81, "Voronoi_volume_A3": 16.1, "from_the_nearest_Ir_site_A": 0.07, "Bader_charge_e": 0.66}, "emptiest_Ir_site_before_it_was_emptied": {"height_A": 1.29, "neighbours_A": {"Ir": [2.58, 2.67, 2.67, 2.67, 2.67, 2.68, 2.72, 2.72, 2.76, 2.76, 2.8]}, "next_atom_beyond_those_A": 3.75, "Voronoi_volume_A3": 14.6}, "nearest_atom_to_that_site_now_A": 2.52, "Zn_to_that_A": 2.7, "over_the_lowest_form_eV": {"r²SCAN": 0.35}}, {"form": "F", "Zn": {"height_A": 1.23, "neighbours_A": {"Ir": [2.52, 2.67, 2.67, 2.7, 2.7, 2.72, 2.74, 2.76, 2.78, 2.83]}, "next_atom_beyond_those_A": 3.63, "Voronoi_volume_A3": 16.0, "from_the_nearest_Ir_site_A": 0.1, "Bader_charge_e": 0.64}, "emptiest_Ir_site_before_it_was_emptied": {"height_A": 0.0, "neighbours_A": {"Ir": [2.72, 2.72, 2.74, 2.74, 2.74, 2.74, 2.76, 2.76, 2.76, 2.76, 2.8, 2.8]}, "next_atom_beyond_those_A": 3.9, "Voronoi_volume_A3": 15.0}, "nearest_atom_to_that_site_now_A": 2.66, "Zn_to_that_A": 2.66, "over_the_lowest_form_eV": {"r²SCAN": 0.5}}, {"form": "G", "Zn": {"height_A": 0.0, "neighbours_A": {"Ir": [2.73, 2.73, 2.74, 2.74, 2.75, 2.75, 2.75, 2.76, 2.8, 2.8, 2.85, 2.85]}, "next_atom_beyond_those_A": 3.82, "Voronoi_volume_A3": 15.3, "from_the_nearest_Ir_site_A": 0.07, "Bader_charge_e": 0.7}, "emptiest_Ir_site_before_it_was_emptied": {"height_A": 0.0, "neighbours_A": {"Ir": [2.72, 2.72, 2.74, 2.74, 2.74, 2.74, 2.76, 2.76, 2.76, 2.76, 2.8, 2.8]}, "next_atom_beyond_those_A": 3.9, "Voronoi_volume_A3": 15.0}, "nearest_atom_to_that_site_now_A": 2.67, "Zn_to_that_A": 5.41, "over_the_lowest_form_eV": {"r²SCAN": 0.58}}], "lowest_form_over_the_lowest_state_of_Zn_here_eV": {"r²SCAN": 1.24, "PBEsol": 1.46, "RPBE": 1.12}, "main_hops": [{"hop": 1, "between_forms": ["B", "B"], "atoms_that_move_A": [["Zn", 2.4]], "Zn_at_the_top": {"height_A": 1.08, "neighbours_A": {"Ir": [2.46, 2.49, 2.53, 2.55]}, "next_atom_beyond_those_A": 2.81, "Voronoi_volume_A3": 17.4, "Bader_charge_e": 0.66}, "top_over_its_two_ends_eV": {"r²SCAN": [0.15, 0.15]}, "top_over_the_lowest_form_eV": {"r²SCAN": 0.23}}, {"hop": 2, "between_forms": ["E", "F"], "atoms_that_move_A": [["Zn", 2.61]], "Zn_at_the_top": {"height_A": 0.75, "neighbours_A": {"Ir": [2.41, 2.43, 2.44, 2.52, 2.86, 2.94, 2.94]}, "next_atom_beyond_those_A": 3.39, "Voronoi_volume_A3": 18.1, "Bader_charge_e": 0.63}, "top_over_its_two_ends_eV": {"r²SCAN": [0.73, 0.59]}, "top_over_the_lowest_form_eV": {"r²SCAN": 1.08}}, {"hop": 3, "between_forms": ["A", "C"], "atoms_that_move_A": [["Ir", 2.66]], "Ir_at_the_top": {"height_A": 1.01, "neighbours_A": {"Ir": [2.47, 2.52, 2.56, 2.6, 2.67], "Zn": [2.65]}, "next_atom_beyond_those_A": 2.98, "Voronoi_volume_A3": 17.1, "Bader_charge_e": -0.02}, "top_over_its_two_ends_eV": {"r²SCAN": [1.34, 1.07]}, "top_over_the_lowest_form_eV": {"r²SCAN": 1.34}}, {"hop": 4, "between_forms": ["C", "B"], "atoms_that_move_A": [["Ir", 2.4]], "Ir_at_the_top": {"height_A": 0.04, "neighbours_A": {"Ir": [2.5, 2.56, 2.58, 2.84, 2.87, 2.93], "Zn": [2.96]}, "next_atom_beyond_those_A": 3.29, "Voronoi_volume_A3": 18.5, "Bader_charge_e": 0.08}, "top_over_its_two_ends_eV": {"r²SCAN": [1.18, 1.38]}, "top_over_the_lowest_form_eV": {"r²SCAN": 1.46}}, {"hop": 5, "between_forms": ["one that isn't listed", "one that isn't listed"], "atoms_that_move_A": [["Ir", 2.76]], "Ir_at_the_top": {"height_A": 0.72, "neighbours_A": {"Ir": [2.39, 2.48, 2.49]}, "next_atom_beyond_those_A": 2.81, "Voronoi_volume_A3": 18.6, "Bader_charge_e": 0.11}, "top_over_the_lowest_form_eV": {"r²SCAN": 2.45}}, {"hop": 6, "between_forms": ["G", "D"], "atoms_that_move_A": [["Ir", 2.76]], "Ir_at_the_top": {"height_A": 0.7, "neighbours_A": {"Ir": [2.38, 2.49, 2.49, 2.84, 2.86, 2.95, 2.99]}, "next_atom_beyond_those_A": 3.42, "Voronoi_volume_A3": 18.5, "Bader_charge_e": 0.11}, "top_over_its_two_ends_eV": {"r²SCAN": [1.93, 2.18]}, "top_over_the_lowest_form_eV": {"r²SCAN": 2.51}}, {"hop": 7, "between_forms": ["E", "one that isn't listed"], "atoms_that_move_A": [["Ir", 2.72]], "Ir_at_the_top": {"height_A": 0.77, "neighbours_A": {"Ir": [2.4, 2.42, 2.46, 2.8, 2.89, 2.89], "Zn": [2.63]}, "next_atom_beyond_those_A": 3.38, "Voronoi_volume_A3": 18.1, "Bader_charge_e": -0.03}, "top_over_the_lowest_form_eV": {"r²SCAN": 2.51}}], "lowest_route_along_[1-10]": {"hops_in_a_repeat": 5, "repeat_A": {"[1-10]": 2.72, "[33-2]": 0.0}, "highest_hop": 4, "migration_barrier_eV": {"r²SCAN": 1.46, "PBEsol": 1.44, "RPBE": 1.37}}, "lowest_route_along_[33-2]": {"hops_in_a_repeat": 13, "repeat_A": {"[1-10]": 1.36, "[33-2]": 4.51}, "highest_hop": 7, "migration_barrier_eV": {"r²SCAN": 2.51, "PBEsol": 2.63, "RPBE": 2.33}}}, {"defect": "Zn as an interstitial, or on a site beside an interstitial Ir atom", "not_calculated": "The learned potential put this defect's forms, and any routes that it found, over 1 eV above another's."}], "result": {"in the perfect crystal": {"carried_in_r²SCAN_by": "Zn in place of Ir, with one Ir vacancy", "activation_energy_eV": {"r²SCAN": 4.11, "PBEsol": 4.43, "RPBE": 3.88}}, "along [1-10]": {"carried_in_r²SCAN_by": "Zn in place of Ir, with one Ir vacancy", "activation_energy_eV": {"r²SCAN": 2.7, "PBEsol": 2.9, "RPBE": 2.49}}, "along [33-2]": {"carried_in_r²SCAN_by": "Zn in place of Ir, with one Ir vacancy", "activation_energy_eV": {"r²SCAN": 3.75, "PBEsol": 4.08, "RPBE": 3.45}}, "segregation_energy_eV_negative_if_bound": {"r²SCAN": -0.24, "PBEsol": -0.26, "RPBE": -0.23}, "easiest_top_over_the_lowest_state_in_the_perfect_crystal_eV": {"r²SCAN": 2.46, "PBEsol": 2.64, "RPBE": 2.26}, "easiest_direction_less_the_perfect_crystal_eV": {"r²SCAN": -1.41, "PBEsol": -1.53, "RPBE": -1.38}, "agreement": "The methods agree on the sign. In r²SCAN, PBEsol and RPBE the activation energy is lower along the boundary. They span 0.15 eV, or 10% of the largest.", "with_the_segregation_energy_counted": {"about": "That difference plus the segregation energy is the change in the activation energy of the flux of Zn, while it's dilute and in equilibrium with the perfect crystal. A strongly bound one soon fills its sites, and then gains less.", "easiest_direction_less_the_perfect_crystal_eV": {"r²SCAN": -1.65, "PBEsol": -1.79, "RPBE": -1.61}, "agreement": "The methods agree on the sign. In r²SCAN, PBEsol and RPBE that flux has a lower activation energy along the boundary. They span 0.18 eV, or 10% of the largest."}, "log10_rates": {"about": "The common logarithm of (kT/h) exp(−E/kT), per second, with that activation energy as E. The prefactor is assumed, and entropies and correlation are left out, so it may be off by a few powers of ten.", "at_100_C": {"easiest direction": {"r²SCAN": -23.6, "PBEsol": -26.3, "RPBE": -20.7, "spread": 5.6}, "perfect crystal": {"r²SCAN": -42.6, "PBEsol": -46.9, "RPBE": -39.5, "spread": 7.4}}, "at_400_C": {"easiest direction": {"r²SCAN": -7.1, "PBEsol": -8.6, "RPBE": -5.5, "spread": 3.1}, "perfect crystal": {"r²SCAN": -17.6, "PBEsol": -20.0, "RPBE": -15.9, "spread": 4.1}}}}, "structures": {"of": "Zn in place of Ir, with one Ir vacancy, at the boundary, relaxed in r²SCAN", "cell_A": [[9.5158, -4.5086, 0.0], [0.0, 9.0173, 0.0], [0.0, 0.0, 25.7641]], "boundary_at_z_A": 12.88, "symbols": "Ir Ir Ir Ir Ir Ir Ir Ir Ir Ir Ir Ir Ir Ir Ir Ir Ir Ir Ir Ir Ir Ir Ir Ir Ir Ir Ir Ir Ir Ir Ir Ir Ir Ir Ir Ir Ir Ir Ir Ir Ir Ir Ir Ir Ir Ir Ir Ir Ir Ir Ir Ir Ir Ir Ir Ir Ir Ir Ir Ir Ir Ir Ir Ir Ir Ir Ir Ir Ir Ir Ir Ir Ir Ir Ir Ir Ir Ir Ir Ir Ir Ir Ir Ir Ir Ir Ir Ir Ir Ir Ir Ir Ir Ir Ir Ir Ir Ir Ir Ir Ir Ir Ir Ir Ir Ir Ir Ir Ir Ir Ir Ir Ir Ir Ir Ir Ir Ir Ir Ir Ir Ir Ir Ir Ir Ir Ir Ir Ir Ir Ir Ir Ir Ir Ir Ir Ir Ir Ir Ir Ir Ir Ir Ir Ir Ir Ir Ir Ir Ir Ir Ir Zn", "lowest_form_A": [[0.68, 2.23, 0.0], [2.04, 0.2, 1.29], [2.04, 0.2, 24.47], [2.04, 6.74, 0.0], [3.4, 4.71, 1.29], [3.4, 4.71, 24.47], [3.4, 2.23, 0.0], [4.76, 0.2, 1.29], [4.76, 0.2, 24.47], [4.76, 6.74, 0.0], [6.12, 4.71, 1.29], [6.12, 4.71, 24.47], [6.12, 2.23, 0.0], [7.48, 0.2, 1.29], [7.48, 0.2, 24.47], [7.48, 6.74, 0.0], [8.84, 4.71, 1.29], [8.84, 4.71, 24.47], [8.84, 2.23, 0.0], [10.2, 0.2, 1.29], [10.2, 0.2, 24.47], [2.04, 2.67, 2.35], [0.68, 0.62, 3.56], [3.4, 3.07, 4.7], [2.04, 1.02, 5.88], [2.04, 3.48, 7.04], [0.69, 1.44, 8.2], [3.38, 3.89, 9.35], [2.04, 1.86, 10.57], [3.41, 2.29, 12.9], [2.04, 1.88, 15.19], [3.38, 3.9, 16.4], [0.69, 1.44, 17.57], [2.04, 3.48, 18.73], [2.04, 1.03, 19.89], [3.4, 3.07, 21.06], [0.68, 0.62, 22.2], [2.04, 2.67, 23.42], [3.4, 7.18, 2.35], [2.04, 5.13, 3.56], [4.76, 7.58, 4.7], [3.4, 5.53, 5.88], [3.4, 7.99, 7.03], [2.04, 5.95, 8.23], [4.75, 8.39, 9.34], [3.39, 6.34, 10.56], [3.41, 8.82, 11.6], [4.74, 6.76, 12.89], [3.41, 8.82, 14.17], [3.38, 6.32, 15.2], [4.75, 8.39, 16.43], [2.04, 5.95, 17.53], [3.4, 7.99, 18.74], [3.4, 5.53, 19.89], [4.76, 7.58, 21.06], [2.04, 5.13, 22.2], [3.4, 7.18, 23.42], [4.76, 2.67, 2.35], [3.4, 0.62, 3.56], [6.11, 3.07, 4.72], [4.76, 1.02, 5.87], [4.76, 3.48, 7.03], [3.4, 1.44, 8.2], [6.11, 3.89, 9.34], [4.74, 1.86, 10.55], [4.74, 4.29, 11.61], [6.12, 2.28, 12.88], [4.74, 4.3, 14.17], [4.74, 1.86, 15.21], [6.11, 3.9, 16.43], [3.39, 1.44, 17.57], [4.75, 3.48, 18.73], [4.76, 1.02, 19.9], [6.11, 3.07, 21.05], [3.4, 0.62, 22.2], [4.76, 2.67, 23.42], [6.12, 7.18, 2.35], [4.76, 5.13, 3.56], [7.48, 7.58, 4.72], [6.12, 5.53, 5.88], [6.12, 7.99, 7.02], [4.76, 5.94, 8.2], [7.48, 8.4, 9.34], [6.12, 6.34, 10.55], [6.11, 8.81, 11.6], [7.48, 6.78, 12.88], [6.12, 8.82, 14.18], [6.12, 6.35, 15.22], [7.48, 8.4, 16.43], [4.76, 5.94, 17.56], [6.12, 7.99, 18.74], [6.12, 5.53, 19.89], [7.49, 7.58, 21.05], [4.76, 5.13, 22.2], [6.12, 7.18, 23.42], [7.48, 2.67, 2.35], [6.12, 0.62, 3.56], [8.84, 3.07, 4.7], [7.48, 1.02, 5.88], [7.48, 3.48, 7.02], [6.11, 1.43, 8.2], [8.84, 3.88, 9.34], [7.48, 1.83, 10.55], [7.48, 4.3, 11.6], [8.86, 2.25, 12.89], [7.48, 4.31, 14.18], [7.48, 1.84, 15.22], [8.85, 3.88, 16.43], [6.11, 1.43, 17.56], [7.48, 3.48, 18.74], [7.48, 1.02, 19.89], [8.84, 3.07, 21.06], [6.12, 0.62, 22.2], [7.48, 2.67, 23.41], [8.84, 7.18, 2.35], [7.48, 5.13, 3.56], [10.2, 7.58, 4.7], [8.84, 5.53, 5.87], [8.84, 7.99, 7.03], [7.48, 5.93, 8.2], [10.21, 8.4, 9.35], [8.85, 6.36, 10.55], [8.85, 8.8, 11.61], [10.19, 6.8, 12.89], [8.86, 8.81, 14.17], [8.86, 6.37, 15.21], [10.22, 8.4, 16.4], [7.49, 5.94, 17.56], [8.84, 7.99, 18.73], [8.84, 5.53, 19.89], [10.2, 7.58, 21.06], [7.48, 5.13, 22.2], [8.84, 7.18, 23.42], [10.2, 2.67, 2.35], [8.83, 0.62, 3.56], [11.55, 3.07, 4.7], [10.2, 1.02, 5.88], [10.19, 3.48, 7.02], [8.84, 1.43, 8.2], [11.56, 3.89, 9.34], [10.2, 1.83, 10.56], [10.19, 4.31, 11.6], [11.56, 2.35, 12.89], [10.19, 4.31, 14.17], [10.22, 1.81, 15.2], [11.56, 3.9, 16.42], [8.84, 1.44, 17.56], [10.2, 3.48, 18.74], [10.2, 1.02, 19.89], [11.56, 3.07, 21.06], [8.84, 0.62, 22.2], [10.2, 2.67, 23.42], [2.04, 4.37, 11.99]], "top_of_the_easiest_route_A": [[0.68, 2.23, 0.0], [2.04, 0.2, 1.29], [2.04, 0.2, 24.47], [2.04, 6.74, 0.0], [3.4, 4.71, 1.29], [3.4, 4.71, 24.47], [3.4, 2.23, 0.0], [4.76, 0.2, 1.29], [4.76, 0.2, 24.47], [4.76, 6.74, 0.0], [6.12, 4.71, 1.29], [6.12, 4.71, 24.47], [6.12, 2.23, 0.0], [7.48, 0.2, 1.29], [7.48, 0.2, 24.47], [7.48, 6.74, 0.0], [8.84, 4.71, 1.29], [8.84, 4.71, 24.47], [8.84, 2.23, 0.0], [10.2, 0.2, 1.29], [10.2, 0.2, 24.47], [2.04, 2.67, 2.35], [0.68, 0.62, 3.56], [3.4, 3.07, 4.69], [2.04, 1.02, 5.87], [2.04, 3.48, 7.04], [0.69, 1.42, 8.21], [3.42, 3.9, 9.32], [2.05, 1.86, 10.54], [3.42, 2.21, 12.9], [2.18, 4.32, 14.12], [2.06, 1.87, 15.2], [3.43, 3.89, 16.41], [0.7, 1.42, 17.56], [2.05, 3.48, 18.73], [2.05, 1.02, 19.9], [3.4, 3.07, 21.07], [0.68, 0.62, 22.2], [2.04, 2.67, 23.42], [3.4, 7.18, 2.35], [2.04, 5.13, 3.56], [4.76, 7.58, 4.7], [3.4, 5.53, 5.88], [3.39, 7.98, 7.02], [2.03, 5.94, 8.22], [4.75, 8.41, 9.34], [3.42, 6.34, 10.55], [3.39, 8.83, 11.6], [4.76, 6.87, 12.88], [3.41, 8.82, 14.18], [3.41, 6.35, 15.22], [4.77, 8.4, 16.43], [2.04, 5.94, 17.56], [3.4, 7.99, 18.74], [3.4, 5.53, 19.89], [4.76, 7.58, 21.06], [2.04, 5.13, 22.2], [3.4, 7.18, 23.42], [4.76, 2.67, 2.34], [3.4, 0.62, 3.56], [6.11, 3.07, 4.71], [4.75, 1.02, 5.87], [4.76, 3.48, 7.02], [3.4, 1.45, 8.19], [6.09, 3.89, 9.34], [4.74, 1.89, 10.55], [4.82, 4.37, 12.84], [6.15, 2.18, 12.88], [4.76, 1.86, 15.23], [6.1, 3.89, 16.42], [3.4, 1.44, 17.57], [4.76, 3.48, 18.73], [4.76, 1.03, 19.9], [6.12, 3.07, 21.07], [3.4, 0.62, 22.2], [4.76, 2.67, 23.42], [6.12, 7.18, 2.35], [4.76, 5.13, 3.56], [7.48, 7.58, 4.71], [6.12, 5.53, 5.88], [6.12, 7.99, 7.02], [4.75, 5.95, 8.23], [7.46, 8.39, 9.34], [6.11, 6.34, 10.55], [6.11, 8.83, 11.59], [7.48, 6.77, 12.88], [6.13, 8.82, 14.17], [6.11, 6.35, 15.23], [7.48, 8.4, 16.42], [4.76, 5.95, 17.54], [6.13, 7.99, 18.74], [6.12, 5.53, 19.89], [7.49, 7.58, 21.06], [4.76, 5.13, 22.2], [6.12, 7.18, 23.42], [7.48, 2.67, 2.35], [6.12, 0.62, 3.56], [8.82, 3.07, 4.72], [7.47, 1.02, 5.87], [7.47, 3.48, 7.03], [6.1, 1.43, 8.2], [8.82, 3.9, 9.35], [7.46, 1.86, 10.53], [7.38, 4.3, 11.61], [8.85, 2.25, 12.87], [7.37, 4.31, 14.15], [7.47, 1.86, 15.23], [8.82, 3.89, 16.42], [6.12, 1.44, 17.58], [7.48, 3.48, 18.73], [7.48, 1.02, 19.9], [8.83, 3.07, 21.05], [6.12, 0.62, 22.2], [7.48, 2.67, 23.42], [8.84, 7.18, 2.35], [7.48, 5.13, 3.56], [10.2, 7.58, 4.71], [8.84, 5.53, 5.88], [8.83, 7.99, 7.02], [7.48, 5.93, 8.21], [10.19, 8.39, 9.33], [8.85, 6.36, 10.55], [8.83, 8.81, 11.59], [10.2, 6.8, 12.88], [8.86, 8.81, 14.16], [8.85, 6.35, 15.22], [10.22, 8.4, 16.41], [7.49, 5.94, 17.56], [8.85, 7.99, 18.73], [8.84, 5.53, 19.89], [10.21, 7.58, 21.05], [7.48, 5.13, 22.2], [8.84, 7.18, 23.42], [10.19, 2.67, 2.35], [8.83, 0.62, 3.56], [11.55, 3.07, 4.7], [10.19, 1.02, 5.88], [10.19, 3.48, 7.02], [8.82, 1.42, 8.21], [11.56, 3.88, 9.35], [10.19, 1.84, 10.55], [10.18, 4.31, 11.6], [11.57, 2.28, 12.9], [10.18, 4.3, 14.17], [10.21, 1.83, 15.2], [11.57, 3.88, 16.43], [8.84, 1.42, 17.56], [10.2, 3.48, 18.74], [10.2, 1.02, 19.89], [11.56, 3.07, 21.06], [8.84, 0.62, 22.2], [10.2, 2.67, 23.42], [2.14, 4.31, 11.59]]}, "run_times": ["search for forms and paths on the learned potential PET-MAD, 12 runs (107 to 154 atoms): 2 to 1,626 s each on 8 vCPUs (AMD EPYC, Intel Xeon).", "search for forms and paths on the learned potential PET-MAD, 2 runs (153 to 155 atoms): 912 to 1,329 s each on 16 vCPUs (Intel Xeon).", "force constants on the learned potential PET-MAD, from which DFT's optimiser starts, 9 runs (153 to 154 atoms): 48 to 189 s each on 8 vCPUs (AMD EPYC, Intel Xeon).", "r²SCAN relaxations of forms, paths and saddles in the DFT code, 11 runs (153 to 154 atoms): 13 to 90 s each on one H100.", "r²SCAN single point, with a search for lower electronic states, in the DFT code, 22 runs (107 to 154 atoms): 41 to 88 s each on one H100.", "PBEsol stresses of the perfect crystal, for its lattice, in the DFT code (1 atoms): 5 s on 16 vCPUs (AMD EPYC).", "PBEsol single point, with a search for lower electronic states, in the DFT code, 5 runs (153 to 154 atoms): 25 to 29 s each on one H100.", "RPBE stresses of the perfect crystal, for its lattice, in the DFT code (1 atoms): 5 s on 16 vCPUs (AMD EPYC).", "RPBE single point, with a search for lower electronic states, in the DFT code, 5 runs (153 to 154 atoms): 27 to 39 s each on one H100.", "r²SCAN single point, with a search for lower electronic states, in the DFT code, 2 runs (108 to 154 atoms): 49 to 67 s each on one H200.", "PBEsol single point, with a search for lower electronic states, in the DFT code (154 atoms): 23 s on one H200.", "RPBE single point, with a search for lower electronic states, in the DFT code (154 atoms): 34 s on one H200.", "r²SCAN relaxations of forms, paths and saddles in the DFT code, 6 runs (107 to 108 atoms): 356 to 1,026 s each on 8 vCPUs (AMD EPYC 9755, Intel Xeon).", "PBEsol single point, with a search for lower electronic states, in the DFT code, 5 runs (107 to 108 atoms): 145 to 291 s each on 8 vCPUs (AMD EPYC, Intel Xeon).", "RPBE single point, with a search for lower electronic states, in the DFT code, 5 runs (107 to 108 atoms): 153 to 405 s each on 8 vCPUs (AMD EPYC, AMD EPYC 9755, Intel Xeon)."]}